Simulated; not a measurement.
{"material": "Ibam Ti₆Ge₅(011) on Fm-3m CsH(111)", "family": "metals on semiconductors and insulators", "design": {"substrate": "CsH", "film": "Ti6Ge5", "fit": 1}, "method": "One abrupt interface between two stoichiometric slabs in vacuum, at 0 K, with the film strained to the substrate. Indices are on the axes of each space group's standard setting. Each crystal was relaxed beforehand in r²SCAN+rVV10 in VASP. The learned potential PET-MAD ranked its faces and endings, and with D3 chose the arrangement, and but for magnetic metals and some other magnets set the film's thinning and inner displacements and each slab's far face, which DFT holds as they are. r²SCAN+rVV10 in our DFT code (PAW, 480 eV, dipole correction) relaxed up to 6 Å on each side of the interface, and the same atoms of each slab alone, for up to three pairs of endings. The values are those of the pair with the highest work of separation less the cost of its two cuts, which is the potential's less what the bare slabs gain in DFT. Band edges are those of the unstrained bulk crystals in HSE06, plus any spin–orbit shift from r²SCAN in VASP, lined up by the atoms' potentials in each slab's middle, and followed to the interface along any field there.", "check_against_measurements": {"summary": "The barriers were compared with published measurements on 249 pairs, whatever face was measured and with a pair's two barriers related by its measured gap, and were 0.45 eV off for electrons and 0.53 for holes (root mean square), with the largest misses on wide gaps. Their differences between two substrates under one metal beat predicting none, though for electrons only narrowly without the gaps of over 5 eV, but those between two metals on one substrate didn't: they were 0.44 eV off against 0.38, though 70% of those measured at 0.2 eV or more had the right sign. The works were compared with those of 62 pairs, mostly from liquid drops on ceramics or glass and then raised by 28% (the median by which the solid metals' calculated surface energies exceed their liquids' measured surface tensions), and were 0.76 J/m² too high on average, most of all on nitrides, SiC and diamond, and their differences were worse than predicting none (1.04 against 0.54 J/m²). The dipole is unchecked. Where two metals' barriers were calculated to differ by 0.65 eV or more, the measured difference was typically a third of that, so a ranking of metals is the calculation's, and may not hold in real contacts. The 25 electron barriers that were calculated at 0.6 eV or less, with 1.5 eV or more for holes, were 0.5 eV too low on average. About a fifth of the library was added after this comparison: most of its magnets, ordered alloys and semimetals, every crystal of over 24 atoms, and those with Pr, Nd or a noble gas. Eleven electron barriers with those metals, seven of them Cr's, were then 0.77 eV off, or 0.43 without Cr on BN, which was 2.2 eV too low. Three more were stopped unfinished.", "properties": {"electron barrier": {"bar": "missed, with an error in a change of substrate of 0.63 eV, against a bar of 0.40 and 1.31 for predicting no change", "least_change_taken_as_resolved": "0.65 eV"}, "hole barrier": {"bar": "missed, with an error in a change of substrate of 0.80 eV, against a bar of 0.40 and 1.71 for predicting no change", "least_change_taken_as_resolved": "0.8 eV"}}, "failed": {"a barrier's change between two metals on one substrate": "an error of 0.44 eV, against a bar of 0.40 and 0.38 for predicting no change", "work of separation": "an error in a change of 1.04 J/m², against a bar of 0.45 and 0.54 for predicting no change"}}, "known_limit": "Against measurements of liquid metals on crystals with a gap, this method's works of separation did worse than predicting no change. They are those of ideal, clean faces, and can be many times the measured ones, above all on diamond, SiC and nitrides. Our DFT code often warns that a k-mesh, which is shifted off Γ, lacks the crystal's symmetry. For 107 bulk crystals with that warning, the HSE06 gaps were within 0.1 eV of VASP's. Its effect on the slabs is untested.", "warnings": ["Nothing tests how far the two crystals would react in time, or whether this interface could be grown. Other faces, endings or oxygen contents can give very different values."], "caution": "Some of these results are doubtful; see the notes after them.", "substrate": {"formula": "CsH", "space_group": "Fm-3m", "lattice_lengths_A": [6.315, 6.315, 6.315], "face": "(111)", "cells_in_the_ending": 2, "outer_planes_before_relaxing": "Cs, H₂ at 1.8 Å", "on_the_relaxed_bare_face": "each element's outermost atom lies at a depth of 0.0 Å for Cs and 1.3 Å for H", "hse06_gap_eV": 3.22, "r2scan_rvv10_gap_without_spin_orbit_coupling_eV": 2.56, "spin_orbit_coupling_included": true, "bare_ionisation_energy_eV": 2.34, "bare_electron_affinity_eV": -0.88}, "film": {"formula": "Ti6Ge5", "space_group": "Ibam", "lattice_lengths_A": [7.916, 16.842, 5.202], "face": "(011)", "cells_in_the_ending": 1, "outer_planes_before_relaxing": "Ti, Ti₂Ge at 0.4 Å, Ti₂Ge at 1.0 Å, Ti at 1.4 Å", "on_the_relaxed_bare_face": "each element's outermost atom lies at a depth of 0.0 Å for Ge and 0.4 Å for Ti", "note": "The lattice lengths are the unstrained crystal's, and the bare levels the strained film's.", "bare_work_function_eV": 4.04}, "fit": "2 cells of Ti₆Ge₅(011) on 8 of CsH(111), with [100] along [11-2], in 138.1 Å² and 190 atoms; the film is strained by +1.3% and −2.3% in the plane and +0.6% along its normal", "values": {"electron_barrier_eV": 2.6, "hole_barrier_eV": 0.62, "work_of_separation_J_per_m2": 0.6, "shortest_distance_across_A": 1.89, "interface_dipole_eV": 2.32}, "standard_errors": {}, "definitions": {"electron_barrier_eV": "The substrate's conduction edge less the Fermi level.", "hole_barrier_eV": "The Fermi level less the substrate's valence edge.", "work_of_separation_J_per_m2": "The energy to part the interface into two relaxed slabs, with the film still strained.", "shortest_distance_across_A": "The shortest distance between an atom of the substrate and one of the film.", "interface_dipole_eV": "How far joining raises the film's levels against the substrate's, from where a common vacuum level puts them."}, "search": ["the learned potential PET-MAD, with D3's dispersion, relaxed 48 placings of 3 pairs of endings, and has a work of separation of 0.29 J/m² for this one", "CsH(111) is made neutral by a partly filled outer plane, and ends, before relaxing and in 2 cells of its face, in Cs, H₂ at 1.8 Å", "Ti₆Ge₅ ends, before relaxing and in one cell of its face, in Ti, Ti₂Ge at 0.4 Å, Ti₂Ge at 1.0 Å, Ti at 1.4 Å"], "other_endings": ["in the same DFT with Ti₆Ge₅ ending in Ge₂, Ti at 0.5 Å, Ti₂Ge at 0.9 Å, Ti₂Ge at 1.6 Å (the cut goes through a plane of Ge₃, and leaves it partly filled, with Ge₂), which ranks 0.27 J/m² behind: electron barrier 2.87 eV, hole barrier 0.35 eV, dipole +2.26 eV and work of separation 0.24 J/m², with a bare work function of 4.25 eV for Ti₆Ge₅ and Ti–Cs nearest across (its joined cell's furthest atom, of Cs, moved 0.81 Å; less sure, for charge in r²SCAN's own bands)", "in the same DFT with Ti₆Ge₅ ending in Ge, Ti at 0.3 Å, Ti₂Ge at 0.7 Å, Ti₂Ge at 1.4 Å (the cut goes through a plane of Ge₂, and leaves it partly filled, with Ge), which ranks 0.27 J/m² behind: electron barrier 2.87 eV, hole barrier 0.35 eV, dipole +2.37 eV and work of separation 0.24 J/m², with a bare work function of 4.36 eV for Ti₆Ge₅ and Ti–Cs nearest across (its joined cell's furthest atom, of Ge, moved 0.92 Å; less sure, for charge in r²SCAN's own bands)"], "bonding": "shortest distance across 1.89 Å (Ti–H, the film's atom first); contacts within 1.17 times their covalent radii and 0.7 Å of both atoms' shortest: Ti–H 1.4 per nm² at 1.89–1.90 Å, Ge–Cs 3.6 per nm² at 3.58–4.02 Å, Ti–Cs 4.3 per nm² at 3.62–4.18 Å", "structure": {"cell_A": [[-6.698, -3.867, 0.0], [8.93, -15.468, 0.0], [0.0, 0.0, 46.08]], "symbols": "Cs H H Cs Cs H H Cs Cs H H Cs Cs H H Cs Cs H H Cs Cs H H Cs Cs H H Cs Cs H H Cs Cs H H Cs Cs H H Cs Cs H H Cs Cs H H Cs Cs H H Cs Cs H H Cs Cs H H Cs Cs H H Cs Cs H H Cs Cs H H Cs Cs H H Cs Cs H H Cs Ge Ge Ge Ti Ge Ti Ti Ti Ti Ge Ti Ge Ge Ge Ti Ge Ti Ti Ti Ti Ge Ti Ge Ge Ge Ti Ge Ti Ti Ti Ti Ge Ti Ge Ge Ge Ti Ge Ti Ti Ti Ti Ge Ti Ge Ge Ge Ti Ge Ti Ti Ti Ti Ge Ti Ge Ge Ge Ti Ge Ti Ti Ti Ti Ge Ti Ge Ge Ge Ti Ge Ti Ti Ti Ti Ge Ti Ge Ge Ge Ti Ge Ti Ti Ti Ti Ge Ti Ge Ge Ge Ti Ge Ti Ti Ti Ti Ge Ti Ge Ge Ge Ti Ge Ti Ti Ti Ti Ge Ti", "substrate_atoms": 80, "positions_from_the_learned_potential_A": [[-0.3, -10.53, 6.99], [-2.08, -11.5, 8.81], [1.94, -11.81, 8.33], [2.29, -9.0, 10.11], [-0.04, -12.91, 10.59], [0.06, -10.28, 12.23], [4.38, -10.37, 12.15], [4.47, -7.73, 14.0], [2.23, -11.6, 14.0], [2.23, -9.02, 15.82], [0.0, -12.89, 15.82], [-0.0, -10.31, 17.65], [4.47, -10.31, 17.65], [-2.18, -11.58, 19.43], [2.14, -11.63, 19.26], [2.24, -9.09, 21.12], [-0.12, -13.02, 21.59], [0.19, -10.32, 23.05], [4.23, -10.49, 22.93], [2.32, -11.61, 24.71], [-2.53, -6.66, 6.99], [-4.31, -7.63, 8.81], [-0.3, -7.95, 8.33], [0.06, -5.13, 10.11], [-2.27, -9.04, 10.59], [-2.17, -6.41, 12.23], [2.15, -6.5, 12.15], [2.23, -3.87, 14.0], [0.0, -7.73, 14.0], [-0.0, -5.16, 15.82], [-2.23, -9.02, 15.82], [-2.23, -6.44, 17.65], [2.23, -6.44, 17.65], [-4.38, -7.71, 19.41], [-0.08, -7.8, 19.34], [0.0, -5.16, 21.07], [-2.34, -9.08, 21.6], [-1.92, -6.15, 23.25], [1.97, -6.63, 22.7], [0.13, -7.81, 24.62], [-4.77, -2.79, 6.99], [2.38, -19.23, 8.81], [-2.53, -4.08, 8.33], [-2.17, -1.27, 10.11], [-4.5, -5.18, 10.59], [-4.41, -2.54, 12.23], [-0.08, -2.64, 12.15], [0.0, 0.0, 14.0], [-2.23, -3.87, 14.0], [-2.23, -1.29, 15.82], [-4.47, -5.16, 15.82], [-4.47, -2.58, 17.65], [-0.0, -2.58, 17.65], [-6.57, -3.82, 19.34], [-2.3, -3.93, 19.26], [-2.19, -1.27, 20.89], [-4.37, -5.1, 21.59], [-4.0, -2.36, 23.1], [-0.07, -2.55, 22.52], [-1.56, -3.38, 24.6], [1.93, -14.39, 6.99], [0.15, -15.37, 8.81], [4.17, -15.68, 8.33], [4.53, -12.87, 10.11], [2.2, -16.78, 10.59], [2.29, -14.15, 12.23], [6.62, -14.24, 12.15], [6.7, -11.6, 14.0], [4.47, -15.47, 14.0], [4.47, -12.89, 15.82], [2.23, -16.76, 15.82], [2.23, -14.18, 17.65], [6.7, -14.18, 17.65], [0.07, -15.41, 19.36], [4.38, -15.49, 19.29], [4.44, -12.81, 21.01], [2.32, -16.74, 21.51], [2.49, -13.99, 22.98], [6.64, -14.21, 22.36], [4.87, -15.16, 24.38], [5.92, -16.23, 39.09], [-2.58, -4.97, 39.08], [1.6, -17.13, 38.84], [-2.02, -7.66, 38.43], [2.15, -4.01, 38.25], [-0.18, -5.17, 38.2], [8.24, -15.72, 38.35], [3.75, -16.09, 37.86], [-4.58, -5.43, 37.56], [-0.21, -2.69, 37.63], [-2.75, -2.83, 37.26], [3.52, -18.56, 36.89], [-2.19, -5.6, 36.64], [6.2, -15.49, 36.58], [-0.1, -7.55, 36.03], [1.29, -5.4, 35.86], [-3.19, -7.87, 35.72], [-0.39, -0.97, 35.76], [4.25, -16.72, 35.19], [-0.72, -4.06, 35.14], [1.49, -2.65, 35.13], [-3.86, -4.38, 34.72], [-2.35, -2.23, 34.44], [-1.76, -6.29, 34.19], [2.61, -18.52, 34.03], [6.68, -14.87, 33.68], [3.01, -5.28, 33.31], [0.69, -6.54, 33.29], [0.03, -1.68, 33.27], [4.65, -17.41, 32.69], [-3.83, -6.74, 32.66], [0.56, -4.12, 32.63], [-1.98, -4.19, 32.29], [-4.62, -4.43, 31.92], [-1.37, -7.0, 31.69], [-1.95, -1.38, 31.58], [1.85, -18.6, 31.23], [3.19, -16.47, 30.87], [5.36, -15.02, 30.8], [0.38, -2.31, 30.77], [-3.85, -2.62, 30.15], [0.11, -5.42, 30.15], [2.25, -3.91, 30.18], [-3.08, -5.66, 29.82], [-1.49, -3.54, 29.3], [-0.9, -7.79, 29.13], [-5.64, -4.31, 29.0], [7.37, -16.24, 28.96], [5.12, -16.65, 27.83], [2.67, -17.29, 28.42], [0.87, -2.93, 28.23], [-3.52, -3.71, 27.73], [-3.15, -8.11, 27.99], [1.22, -5.27, 27.31], [-1.22, -5.66, 27.76], [-1.89, -10.43, 39.09], [5.24, -10.77, 39.08], [0.49, -7.46, 38.84], [5.8, -13.47, 38.43], [3.27, -13.68, 38.25], [0.94, -14.84, 38.2], [0.43, -9.92, 38.35], [2.63, -6.42, 37.86], [3.23, -11.23, 37.56], [0.91, -12.36, 37.63], [-1.63, -12.5, 37.26], [2.41, -8.9, 36.89], [5.63, -11.4, 36.64], [-1.61, -9.69, 36.58], [1.01, -17.22, 36.03], [2.41, -15.07, 35.86], [4.63, -13.67, 35.72], [0.72, -10.64, 35.76], [3.14, -7.06, 35.19], [0.4, -13.72, 35.14], [2.6, -12.32, 35.13], [3.95, -10.18, 34.72], [-1.23, -11.89, 34.44], [6.05, -12.09, 34.19], [1.5, -8.85, 34.03], [-1.13, -9.07, 33.68], [4.12, -14.95, 33.31], [1.8, -16.21, 33.29], [1.15, -11.35, 33.27], [3.54, -7.75, 32.7], [3.99, -12.53, 32.67], [1.67, -13.79, 32.62], [-0.86, -13.86, 32.28], [3.2, -10.23, 31.92], [6.46, -12.78, 31.68], [-0.83, -11.04, 31.58], [0.73, -8.93, 31.21], [2.06, -6.8, 30.91], [-2.47, -9.25, 30.72], [1.5, -11.95, 30.77], [3.96, -8.42, 30.15], [1.23, -15.1, 30.11], [3.36, -13.57, 30.25], [4.72, -11.46, 29.8], [-0.37, -13.23, 29.33], [6.89, -13.59, 29.12], [2.22, -10.12, 28.92], [-0.4, -10.46, 28.97], [-2.73, -10.66, 27.97], [1.56, -7.6, 28.48], [1.99, -12.66, 28.27], [4.36, -9.32, 27.72], [4.61, -14.13, 28.11], [2.28, -14.98, 27.26], [6.53, -11.46, 27.7]], "relaxed_positions_A": [[-0.3, -10.53, 6.99], [-2.08, -11.5, 8.81], [1.94, -11.81, 8.33], [2.29, -9.0, 10.11], [-0.04, -12.91, 10.59], [0.06, -10.28, 12.23], [4.38, -10.37, 12.15], [4.47, -7.73, 14.0], [2.23, -11.6, 14.0], [2.23, -9.02, 15.82], [0.0, -12.89, 15.82], [0.0, -10.31, 17.65], [4.47, -10.31, 17.65], [-2.2, -11.6, 19.48], [2.21, -11.62, 19.35], [2.16, -9.02, 20.98], [0.1, -12.85, 21.06], [0.18, -10.36, 22.84], [5.35, -10.65, 26.28], [0.9, -12.14, 24.95], [-2.53, -6.66, 6.99], [-4.31, -7.63, 8.81], [-0.3, -7.95, 8.33], [0.06, -5.13, 10.11], [-2.27, -9.04, 10.59], [-2.17, -6.41, 12.23], [2.15, -6.5, 12.15], [2.23, -3.87, 14.0], [0.0, -7.73, 14.0], [0.0, -5.16, 15.82], [-2.23, -9.02, 15.82], [-2.23, -6.44, 17.65], [2.23, -6.44, 17.65], [-4.39, -7.73, 19.5], [-0.04, -7.79, 19.44], [0.03, -5.15, 21.17], [-2.35, -8.97, 21.57], [-1.86, -6.18, 23.59], [2.13, -6.71, 22.71], [0.34, -7.91, 24.58], [-4.77, -2.79, 6.99], [2.38, -19.23, 8.81], [-2.53, -4.08, 8.33], [-2.17, -1.27, 10.11], [-4.5, -5.18, 10.59], [-4.41, -2.54, 12.23], [-0.08, -2.64, 12.15], [0.0, 0.0, 14.0], [-2.23, -3.87, 14.0], [-2.23, -1.29, 15.82], [-4.47, -5.16, 15.82], [-4.47, -2.58, 17.65], [0.0, -2.58, 17.65], [-6.58, -3.78, 19.44], [-2.24, -3.9, 19.39], [-2.17, -1.2, 20.98], [-4.33, -5.07, 21.55], [-4.07, -2.34, 23.07], [-0.03, -2.52, 22.56], [-1.6, -3.31, 24.58], [1.93, -14.39, 6.99], [0.15, -15.37, 8.81], [4.17, -15.68, 8.33], [4.53, -12.87, 10.11], [2.2, -16.78, 10.59], [2.29, -14.15, 12.23], [6.62, -14.24, 12.15], [6.7, -11.6, 14.0], [4.47, -15.47, 14.0], [4.47, -12.89, 15.82], [2.23, -16.76, 15.82], [2.23, -14.18, 17.65], [6.7, -14.18, 17.65], [0.01, -15.42, 19.43], [4.4, -15.41, 19.39], [4.47, -12.91, 20.98], [2.3, -16.79, 21.47], [2.32, -13.79, 22.94], [6.58, -14.08, 22.6], [4.63, -15.12, 24.4], [5.94, -16.12, 39.1], [-2.56, -4.86, 39.09], [1.62, -17.02, 38.85], [-2.0, -7.56, 38.43], [2.17, -3.9, 38.26], [-0.16, -5.06, 38.2], [8.26, -15.61, 38.36], [3.77, -15.98, 37.87], [-4.56, -5.32, 37.56], [-0.19, -2.58, 37.63], [-2.73, -2.72, 37.27], [3.54, -18.45, 36.89], [-2.17, -5.49, 36.65], [6.22, -15.38, 36.59], [-0.09, -7.44, 36.04], [1.31, -5.3, 35.86], [-3.17, -7.76, 35.72], [-0.38, -0.86, 35.77], [4.27, -16.61, 35.2], [-0.7, -3.95, 35.14], [1.5, -2.54, 35.13], [-3.84, -4.27, 34.73], [-2.33, -2.12, 34.44], [-1.75, -6.18, 34.19], [2.63, -18.41, 34.04], [6.7, -14.76, 33.69], [3.03, -5.17, 33.32], [0.7, -6.43, 33.3], [0.05, -1.58, 33.28], [4.65, -17.3, 32.66], [-3.8, -6.61, 32.69], [0.58, -4.02, 32.63], [-1.96, -4.07, 32.31], [-4.61, -4.32, 31.86], [-1.33, -6.81, 31.69], [-1.92, -1.32, 31.57], [1.91, -18.47, 31.2], [3.29, -16.32, 30.69], [5.48, -14.88, 31.03], [0.35, -2.29, 30.74], [-3.82, -2.5, 30.01], [0.06, -5.42, 30.01], [2.24, -3.87, 30.35], [-3.1, -5.62, 29.83], [-1.5, -3.54, 29.14], [-0.99, -7.88, 29.06], [-5.7, -4.31, 28.98], [7.25, -16.24, 28.91], [5.16, -16.95, 27.43], [2.63, -17.32, 28.33], [1.0, -3.0, 28.27], [-3.58, -3.91, 27.65], [-3.41, -9.08, 28.51], [1.08, -5.31, 27.24], [-1.33, -5.74, 27.66], [-1.88, -10.32, 39.1], [5.25, -10.66, 39.09], [0.5, -7.35, 38.85], [5.81, -13.36, 38.43], [3.29, -13.57, 38.26], [0.96, -14.73, 38.2], [0.44, -9.81, 38.36], [2.65, -6.31, 37.87], [3.25, -11.12, 37.56], [0.92, -12.25, 37.63], [-1.62, -12.39, 37.27], [2.42, -8.79, 36.89], [5.64, -11.3, 36.65], [-1.59, -9.58, 36.59], [1.03, -17.11, 36.04], [2.42, -14.96, 35.86], [4.64, -13.56, 35.72], [0.74, -10.53, 35.77], [3.16, -6.95, 35.2], [0.41, -13.61, 35.14], [2.62, -12.21, 35.13], [3.97, -10.07, 34.73], [-1.21, -11.78, 34.44], [6.07, -11.98, 34.19], [1.51, -8.74, 34.04], [-1.12, -8.96, 33.69], [4.14, -14.84, 33.32], [1.82, -16.1, 33.3], [1.16, -11.24, 33.28], [3.54, -7.62, 32.66], [4.01, -12.41, 32.69], [1.69, -13.69, 32.63], [-0.85, -13.72, 32.29], [3.21, -10.11, 31.86], [6.49, -12.62, 31.7], [-0.8, -10.98, 31.56], [0.8, -8.8, 31.19], [2.18, -6.64, 30.68], [-2.34, -9.07, 31.02], [1.47, -11.93, 30.75], [3.99, -8.28, 30.0], [1.18, -15.09, 30.03], [3.35, -13.53, 30.39], [4.72, -11.44, 29.86], [-0.39, -13.21, 29.2], [6.77, -13.63, 29.06], [2.17, -10.13, 28.93], [-0.54, -10.47, 28.9], [-2.62, -11.15, 27.35], [1.58, -7.64, 28.34], [2.09, -12.71, 28.32], [4.34, -9.72, 27.57], [4.38, -14.88, 28.56], [2.18, -15.0, 27.26], [6.44, -11.49, 27.59]], "largest_force_eV_per_A": 0.056}, "notes_on_the_results": {"warnings": ["CsH's bare levels, and so the dipole, are those of its partly filled plane, and may be far from a real surface's. So may the line-up, where the crystals hardly bond.", "The joined cell has rearranged, moving an atom of H in CsH by 3.3 Å and an atom of Ti in Ti₆Ge₅ by 1.5 Å, and another search could end elsewhere.", "The crystals have begun to react or mix, and the values include that. These atoms have lost at least half of their shortest bonds to their own crystal, and are bonded to the other: 1 H of CsH (from Cs to Ti).", "Alone, the slab of Ti₆Ge₅ has rearranged, moving an atom of Ti by 1.4 Å, much as in the joined cell. Its bare levels are that slab's, and the work is measured against it."]}, "run_times": ["structure search with the learned potential PET-MAD and D3 (190 atoms): 548 s on 16 vCPUs (AMD EPYC).", "r²SCAN+rVV10 potentials and edges of a bulk crystal in our DFT code (2 atoms): 3 s on 16 vCPUs (AMD EPYC).", "HSE06 band edges of a bulk crystal in our DFT code (2 atoms): 4 s on 16 vCPUs (AMD EPYC).", "r²SCAN+rVV10 relaxation of a slab in our DFT code, 7 runs (80 to 190 atoms): 44 to 1,036 s each on 16 vCPUs (AMD EPYC, Intel Xeon).", "r²SCAN+rVV10 single point of a slab in our DFT code, 3 runs (190 atoms): 141 to 268 s each on 60 vCPUs (Intel Xeon).", "r²SCAN+rVV10 single point of a slab in our DFT code, 4 runs (80 to 110 atoms): 71 to 231 s each on 16 vCPUs (Intel Xeon)."]}